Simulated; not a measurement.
{"property": "local vibrational modes of a defect", "host": "SiGe, ordered as zinc blende (the real alloy is random)", "formula": "SiGe", "defect": "B on a site of Si paired with a vacancy of Si", "symbol": "B_Si–v_Si", "charge": "-1", "space_group_of_the_host": "F-43m", "series": ["Local modes of B on a site of Si paired with another defect, in SiGe, ordered as zinc blende (the real alloy is random)", "Local modes of B_Si–v_Si in SiGe, ordered as zinc blende (the real alloy is random), by charge", "Local modes of B_Si–v_Si(-1) across hosts"], "method": "Every value is calculated by DFT, and not measured, in the plane-wave PAW program VASP 6.6.1, and is in the meta-GGA r²SCAN unless it's under another method's name. The cell has 64 sites, on the lattice of r²SCAN in our DFT code, with a shifted 2×2×2 k-mesh, a cutoff of 500 eV and the PAW files B_GW, Ge_d and Si. Its charge has a uniform background, and its forces no correction for that. Each run began with a rough one in PBEsol, from neutral atoms, whose mismatch in charge can set off a BRMIX warning there. The form and spin that it starts from were the lowest at this charge in HSE06, in a search of many sites, shapes and spins in our DFT code, on an earlier build, in which this charge is stable for some Fermi levels. That leaves out states whose carrier spreads into the host's bands. Such a search misses a lower form in about 4% of cases. r²SCAN relaxed that start, and moved the light atom (B#1) by ±0.02 Å along three axes. The other force constants began as the perfect supercell's in r²SCAN, with guessed springs for new bonds. Those that a local mode needs were then calculated, by further moves along it, until at least 95% of it lay along calculated moves. That analysis is by our own code. To compare methods, r²SCAN, the screened hybrid HSE06 and the GGAs PBEsol and RPBE were each set to relax the defect in a cell of 64 sites with one k-point, and to move it there along the highest of those modes, up to three (only the highest of a degenerate set), allowing for a small change in their shape. All keep that one lattice. Each method's own would change its values. There is no dispersion term, spin–orbit coupling, temperature or zero-point expansion of the lattice.", "lab_check": "For modes of heavier atoms, r²SCAN passed a check against 45 measured lines in semiconductors, with none in an oxide. It found no mode for one. Its harmonic values of the rest were 2.0% off on average and 9% at worst, and its changes between defects in one host were 8% off, with the right sign in 269 of the 270 that were over 3%. HSE06 was about 2% off, and PBEsol and RPBE 3 to 4% too low. Over both H and heavier atoms, 45 isotope shifts were 4.6% off. Most of the measured lines were read in abstracts, reviews and tables, and no mode in a gap of the host's bands was among them.", "known_error": "No larger cell was tried in this host. In silicon, a cell of this size with this k-mesh mostly gave wavenumbers up to 3% lower than one of 216 sites, and another structure for H beside Pt or Ag. Harder PAW files at 950 eV changed 115 defects' modes by 0.5% on average and 7% at most. Moving every atom changed three defects' by at most 0.2%. A mode near a band's edge can count as local in one cell and not in another, and one can be missed if it's weakly localised, above all in a gap, or if it lies mostly on a displaced neighbour. Under 1,000 cm⁻¹ HSE06's values, which come from its forces, are now and then rough. ", "definitions": "A local mode here lies outside the perfect crystal's phonon bands (over 1% above their top, or in a gap and 2.5% clear of them), and has at least 30% of its kinetic energy on the light atoms and their neighbours. The defect's other atoms may have modes of their own, which are given apart, and only where they were calculated and lie over 2% above the bands. The point group is that of the atoms within about 3 Å of the defect, to 0.05 Å. Modes that it makes degenerate are given as one, at their mean, since the cell's shape and its k-points can split them, and can lower the point group too. Wavenumbers are harmonic unless they're called anharmonic, and are for each element's commonest isotope. Whether a mode shows in infrared absorption or Raman scattering isn't calculated. A light atom's force constants and own wavenumbers are with every other atom held, along its three principal axes, and aren't lines of a spectrum. Its quartiles are those of the wavenumbers among which its kinetic energy along that axis is shared once all atoms move. Inside the host's bands these are rough, since they rest mostly on the perfect crystal's force constants, and are no sharp lines. A small v is a vacancy.", "notes": ["The perfect host's force constants were calculated with the PAW file Ge_d_GW in place of Ge_d.", "In r²SCAN an empty level lies only 0.05 eV above a filled one of the same spin, which can soften its modes too much.", "At this structure r²SCAN puts a net spin of 0 μB lower, by 0.06 eV, so this may not be its lowest state."], "structure_in_r²SCAN": {"shape": "One B lies on a 4-fold site of Si, with 4 Ge at 2.10 to 2.19 Å. A 4-fold site of Si is empty, 3.94 Å from the B.", "point_group": "Cs", "atoms_Å": {"B#1": "0.000 0.000 0.000", "Ge#2": "1.125 -1.126 1.367", "Ge#3": "1.265 1.242 -1.213", "Ge#4": "-1.242 -1.265 -1.213", "Ge#5": "-1.238 1.238 1.310", "Ge#6": "4.109 -4.109 1.305", "Ge#7": "1.497 -4.080 -1.226", "Ge#8": "4.080 -1.498 -1.225"}, "largest_force_left_eV/Å": 0.005}, "electrons_in_r²SCAN": {"net_spin_μB": 2, "moments_in_the_atoms'_spheres_μB": {"Ge#2": 0.09, "Ge#6": 0.16, "Ge#7": 0.19, "Ge#8": 0.19}, "least_gap_within_one_spin_at_the_k_point_eV": 0.05, "energies_of_other_net_spins_above_it_unrelaxed_with_64_sites_and_one_k_point_eV": {"0 μB, with every electron paired (opposed spins weren't tried, and may lie lower)": -0.06, "4 μB": 0.98}}, "top_of_the_host's_phonon_bands_in_r²SCAN": "416 cm⁻¹, from the force constants of a perfect cell of 216 sites.", "local_modes": [{"r²SCAN_wavenumber_cm⁻¹": 566, "degeneracy": 1, "lies": "36% above the host's phonon bands", "motion": "It mainly stretches Ge#2–B#1.", "shares_of_its_kinetic_energy": {"B#1": 0.93, "Ge#2": 0.04}, "moves_for_a_longest_of_1": {"B#1": "-0.30 0.31 -0.90", "Ge#2": "0.04 -0.04 0.06"}, "changes_of_bonds_with_those_moves": {"B#1–Ge#2": 1.0, "B#1–Ge#3": -0.55, "B#1–Ge#4": -0.54, "B#1–Ge#5": 0.21}, "direction_of_B#1's_move": "26° from a ⟨100⟩ direction", "isotopes_in_r²SCAN": [{"change": "¹⁰B in place of ¹¹B at B#1", "wavenumber_cm⁻¹": 592, "shift_cm⁻¹": 25.5}], "by_method_with_64_sites_and_one_k_point_cm⁻¹": {"r²SCAN": 561, "HSE06": 577, "PBEsol": 558, "RPBE": 560, "r²SCAN with harder PAW files at 950 eV": 560}, "methods'_range_as_%_of_their_mean": 3.2}, {"r²SCAN_wavenumber_cm⁻¹": 550, "degeneracy": 1, "lies": "32% above the host's phonon bands", "shares_of_its_kinetic_energy": {"B#1": 0.93, "Ge#3": 0.03, "Ge#4": 0.03}, "moves_for_a_longest_of_1": {"B#1": "0.71 0.71 0.01", "Ge#3": "-0.04 -0.04 0.03", "Ge#4": "-0.04 -0.04 -0.03"}, "changes_of_bonds_with_those_moves": {"B#1–Ge#3": -0.89, "B#1–Ge#4": 0.9}, "direction_of_B#1's_move": "0° from a ⟨110⟩ direction", "isotopes_in_r²SCAN": [{"change": "¹⁰B in place of ¹¹B at B#1", "wavenumber_cm⁻¹": 574, "shift_cm⁻¹": 24.8}], "by_method_with_64_sites_and_one_k_point_cm⁻¹": {"r²SCAN": 549, "HSE06": 565, "PBEsol": 537, "RPBE": 555, "r²SCAN with harder PAW files at 950 eV": 553}, "methods'_range_as_%_of_their_mean": 5.1}, {"r²SCAN_wavenumber_cm⁻¹": 483, "degeneracy": 1, "lies": "16% above the host's phonon bands", "motion": "It mainly stretches Ge#5–B#1.", "shares_of_its_kinetic_energy": {"B#1": 0.9, "Ge#5": 0.04}, "moves_for_a_longest_of_1": {"B#1": "0.64 -0.63 -0.44", "Ge#5": "-0.05 0.05 0.04"}, "changes_of_bonds_with_those_moves": {"B#1–Ge#2": -0.44, "B#1–Ge#3": -0.29, "B#1–Ge#4": -0.29, "B#1–Ge#5": 1.06}, "direction_of_B#1's_move": "9° from a ⟨111⟩ direction", "isotopes_in_r²SCAN": [{"change": "¹⁰B in place of ¹¹B at B#1", "wavenumber_cm⁻¹": 504, "shift_cm⁻¹": 21.2}], "by_method_with_64_sites_and_one_k_point_cm⁻¹": {"r²SCAN": 500, "HSE06": 514, "PBEsol": 495, "RPBE": 503, "r²SCAN with harder PAW files at 950 eV": 495}, "methods'_range_as_%_of_their_mean": 3.8}], "light_atoms_in_r²SCAN": [{"atom": "B#1", "neighbours_Å": {"Ge#2": 2.098, "Ge#3": 2.148, "Ge#4": 2.148, "Ge#5": 2.186}, "principal_axes": [{"axis": "-0.30 0.31 -0.90", "force_constant_eV/Å²": 12.1, "own_wavenumber_cm⁻¹": 547, "quartiles_cm⁻¹": [570, 570, 570]}, {"axis": "0.71 0.70 0.01", "force_constant_eV/Å²": 11.5, "own_wavenumber_cm⁻¹": 532, "quartiles_cm⁻¹": [550, 550, 550]}, {"axis": "0.64 -0.64 -0.43", "force_constant_eV/Å²": 8.73, "own_wavenumber_cm⁻¹": 464, "quartiles_cm⁻¹": [480, 480, 480]}]}], "bonds_by_method_with_64_sites_and_one_k_point_Å": {"mean from B#1 to Ge#2, Ge#3 and Ge#4": {"r²SCAN": 2.133, "HSE06": 2.127, "PBEsol": 2.122, "RPBE": 2.127, "r²SCAN with harder PAW files at 950 eV": 2.131}}, "host_crystal": {"primitive_cell_Å": ["2.7734 -2.7734 0.0000", "-2.7734 0.0000 -2.7734", "2.7734 2.7734 0.0000"], "supercell_matrices": {"64 sites": [[2, 4, 2], [2, 0, 2], [2, 0, -2]]}}, "run_times": ["r²SCAN relaxation, force constants and local modes, in VASP, in the small cell, on a 2×2×2 k-mesh (63 atoms): 3,133 s on 32 vCPUs (AMD EPYC).", "r²SCAN relaxation and displacements, in VASP, in the small cell (63 atoms): 1,418 s on 16 vCPUs (Intel Xeon).", "HSE06 relaxation and displacements, in VASP, in the small cell (63 atoms): 3,022 s on 32 vCPUs (AMD EPYC).", "PBEsol relaxation and displacements, in VASP, in the small cell (63 atoms): 1,582 s on 16 vCPUs (AMD EPYC).", "RPBE relaxation and displacements, in VASP, in the small cell (63 atoms): 924 s on 16 vCPUs (AMD EPYC).", "r²SCAN relaxation and displacements, in VASP, in the small cell, with harder PAW files at 950 eV (63 atoms): 7,703 s on 16 vCPUs (AMD EPYC).", "r²SCAN single point at another spin, in VASP, in the small cell, 2 runs (63 atoms): 71 to 212 s each on 16 vCPUs (Intel Xeon)."]}